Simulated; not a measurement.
{"material": "Fm-3m Pb(111) on Pbca PdSe₂(001)", "family": "metals on semiconductors and insulators", "design": {"substrate": "PdSe2", "film": "Pb", "fit": 1}, "method": "One abrupt interface between two stoichiometric slabs in vacuum, at 0 K, with the film strained to the substrate. Indices are on the axes of each space group's standard setting. Each crystal was relaxed beforehand in r²SCAN+rVV10 in VASP. The learned potential PET-MAD ranked its faces and endings, and with D3 chose the arrangement, and but for magnetic metals and some other magnets set the film's thinning and inner displacements and each slab's far face, which DFT holds as they are. r²SCAN+rVV10 in our DFT code (PAW, 480 eV, dipole correction) relaxed up to 6 Å on each side of the interface, and the same atoms of each slab alone, for up to three pairs of endings. The values are those of the pair with the highest work of separation less the cost of its two cuts, which is the potential's less what the bare slabs gain in DFT. Band edges are those of the unstrained bulk crystals in HSE06, plus any spin–orbit shift, lined up by the atoms' potentials in each slab's middle, and followed to the interface along any field there. The spin–orbit shifts of PdSe₂ are HSE06's own, on that build. They're how far the whole zone's edges move, against the mean potential, when the coupling is turned on.", "check_against_measurements": {"summary": "The barriers were compared with published measurements on 249 pairs, whatever face was measured and with a pair's two barriers related by its measured gap, and were 0.45 eV off for electrons and 0.53 for holes (root mean square), with the largest misses on wide gaps. Their differences between two substrates under one metal beat predicting none, though for electrons only narrowly without the gaps of over 5 eV, but those between two metals on one substrate didn't: they were 0.44 eV off against 0.38, though 70% of those measured at 0.2 eV or more had the right sign. The works were compared with those of 62 pairs, mostly from liquid drops on ceramics or glass and then raised by 28% (the median by which the solid metals' calculated surface energies exceed their liquids' measured surface tensions), and were 0.76 J/m² too high on average, most of all on nitrides, SiC and diamond, and their differences were worse than predicting none (1.04 against 0.54 J/m²). The dipole is unchecked. Where two metals' barriers were calculated to differ by 0.65 eV or more, the measured difference was typically a third of that, so a ranking of metals is the calculation's, and may not hold in real contacts. The 25 electron barriers that were calculated at 0.6 eV or less, with 1.5 eV or more for holes, were 0.5 eV too low on average. About a fifth of the library was added after this comparison: most of its magnets, ordered alloys and semimetals, every crystal of over 24 atoms, and those with Pr, Nd or a noble gas. Eleven electron barriers with those metals, seven of them Cr's, were then 0.77 eV off, or 0.43 without Cr on BN, which was 2.2 eV too low. Three more were stopped unfinished.", "properties": {"electron barrier": {"bar": "missed, with an error in a change of substrate of 0.63 eV, against a bar of 0.40 and 1.31 for predicting no change", "least_change_taken_as_resolved": "0.65 eV"}, "hole barrier": {"bar": "missed, with an error in a change of substrate of 0.80 eV, against a bar of 0.40 and 1.71 for predicting no change", "least_change_taken_as_resolved": "0.8 eV"}}, "failed": {"a barrier's change between two metals on one substrate": "an error of 0.44 eV, against a bar of 0.40 and 0.38 for predicting no change", "work of separation": "an error in a change of 1.04 J/m², against a bar of 0.45 and 0.54 for predicting no change"}}, "known_limit": "Against measurements of liquid metals on crystals with a gap, this method's works of separation did worse than predicting no change. They are those of ideal, clean faces, and can be many times the measured ones, above all on diamond, SiC and nitrides.", "warnings": ["Nothing tests how far the two crystals would react in time, or whether this interface could be grown. Other faces, endings or oxygen contents can give very different values."], "caution": "Some of these results are doubtful; see the notes after them.", "substrate": {"formula": "PdSe2", "space_group": "Pbca", "lattice_lengths_A": [5.777, 5.901, 7.745], "face": "(001)", "cells_in_the_ending": 1, "outer_planes_before_relaxing": "Se₂, Pd₂ at 0.7 Å, Se₂ at 1.4 Å", "on_the_relaxed_bare_face": "each element's outermost atom lies at a depth of 0.0 Å for Se and 0.8 Å for Pd", "hse06_gap_eV": 0.6, "r2scan_rvv10_gap_without_spin_orbit_coupling_eV": 0.07, "spin_orbit_coupling_included": true, "bare_ionisation_energy_eV": 5.09, "bare_electron_affinity_eV": 4.49}, "film": {"formula": "Pb", "space_group": "Fm-3m", "lattice_lengths_A": [4.963, 4.963, 4.963], "face": "(111)", "cells_in_the_ending": 1, "outer_planes_before_relaxing": "Pb, Pb at 2.9 Å", "note": "The lattice lengths are the unstrained crystal's, and the bare levels the strained film's.", "bare_work_function_eV": 3.84}, "fit": "10 cells of Pb(111) on 3 of PdSe₂(001), with [1-21] along [010], in 102.3 Å² and 158 atoms; the film is strained by −1.2% and −2.9% in the plane and +2.5% along its normal", "values": {"electron_barrier_eV": 0.16, "hole_barrier_eV": 0.44, "work_of_separation_J_per_m2": 0.59, "shortest_distance_across_A": 3.05, "interface_dipole_eV": -0.81}, "standard_errors": {"electron_barrier_eV": 0.2, "hole_barrier_eV": 0.2, "interface_dipole_eV": 0.2}, "definitions": {"electron_barrier_eV": "The substrate's conduction edge less the Fermi level.", "hole_barrier_eV": "The Fermi level less the substrate's valence edge.", "work_of_separation_J_per_m2": "The energy to part the interface into two relaxed slabs, with the film still strained.", "shortest_distance_across_A": "The shortest distance between an atom of the substrate and one of the film.", "interface_dipole_eV": "How far joining raises the film's levels against the substrate's, from where a common vacuum level puts them.", "standard_errors": "Rough allowances for tied endings, a field in a slab, charge in r²SCAN's bands or a semimetal's gap on the k-mesh. They aren't statistical, and leave out the method's own error."}, "search": ["the learned potential PET-MAD, with D3's dispersion, relaxed 32 placings, and has a work of separation of 0.69 J/m² for this one", "PdSe₂ ends, before relaxing and in one cell of its face, in Se₂, Pd₂ at 0.7 Å, Se₂ at 1.4 Å"], "other_endings": [], "bonding": "shortest distance across 3.05 Å (Pb–Se, the film's atom first); contacts within 1.17 times their covalent radii and 0.7 Å of both atoms' shortest: Pb–Se 2.9 per nm² at 3.05–3.09 Å, Pb–Pd 3.9 per nm² at 3.09–3.19 Å", "structure": {"cell_A": [[0.0, 5.901, 0.0], [-17.33, 0.0, 0.0], [0.0, 0.0, 50.4]], "symbols": "Se Se Pd Pd Se Se Se Se Pd Pd Se Se Se Se Pd Pd Se Se Se Se Pd Pd Se Se Se Se Pd Pd Se Se Se Se Pd Pd Se Se Se Se Pd Pd Se Se Se Se Pd Pd Se Se Se Se Pd Pd Se Se Se Se Pd Pd Se Se Se Se Pd Pd Se Se Se Se Pd Pd Se Se Se Se Pd Pd Se Se Se Se Pd Pd Se Se Se Se Pd Pd Se Se Se Se Pd Pd Se Se Se Se Pd Pd Se Se Se Se Pd Pd Se Se Pb Pb Pb Pb Pb Pb Pb Pb Pb Pb Pb Pb Pb Pb Pb Pb Pb Pb Pb Pb Pb Pb Pb Pb Pb Pb Pb Pb Pb Pb Pb Pb Pb Pb Pb Pb Pb Pb Pb Pb Pb Pb Pb Pb Pb Pb Pb Pb Pb Pb", "substrate_atoms": 108, "positions_from_the_learned_potential_A": [[-6.41, 5.23, 7.67], [-8.03, 2.28, 7.66], [-8.64, 0.04, 8.45], [-11.58, 2.99, 8.45], [-10.91, 0.72, 9.11], [-9.3, 3.67, 9.11], [-8.02, 0.69, 11.48], [-6.42, 3.64, 11.48], [-11.55, 0.0, 12.18], [-8.67, 2.95, 12.18], [-9.31, 5.2, 12.9], [-10.91, 2.25, 12.9], [-6.42, 5.2, 15.33], [-8.02, 2.25, 15.33], [-8.67, 0.0, 16.05], [-11.55, 2.95, 16.05], [-10.91, 0.7, 16.77], [-9.31, 3.65, 16.77], [-8.02, 0.7, 19.2], [-6.42, 3.65, 19.2], [-11.55, 0.0, 19.93], [-8.67, 2.95, 19.93], [-9.31, 5.2, 20.65], [-10.91, 2.25, 20.65], [-6.42, 5.2, 23.08], [-8.02, 2.25, 23.08], [-8.67, 0.0, 23.8], [-11.55, 2.95, 23.8], [-10.91, 0.7, 24.52], [-9.31, 3.65, 24.51], [-7.96, 0.76, 26.92], [-6.41, 3.72, 26.88], [-11.58, 0.04, 27.68], [-8.62, 3.0, 27.66], [-9.31, 5.25, 28.31], [-10.86, 2.29, 28.31], [-0.63, 5.23, 7.67], [-2.25, 2.28, 7.66], [-2.86, 0.04, 8.45], [-5.8, 2.99, 8.45], [-5.13, 0.72, 9.11], [-3.52, 3.67, 9.11], [-2.25, 0.69, 11.48], [-0.64, 3.64, 11.48], [-5.78, 0.0, 12.18], [-2.89, 2.95, 12.18], [-3.53, 5.2, 12.9], [-5.13, 2.25, 12.9], [-0.65, 5.2, 15.33], [-2.24, 2.25, 15.33], [-2.89, 0.0, 16.05], [-5.78, 2.95, 16.05], [-5.13, 0.7, 16.77], [-3.53, 3.65, 16.77], [-2.24, 0.7, 19.2], [-0.65, 3.65, 19.2], [-5.78, 0.0, 19.93], [-2.89, 2.95, 19.93], [-3.53, 5.2, 20.65], [-5.13, 2.25, 20.65], [-0.65, 5.2, 23.08], [-2.24, 2.25, 23.08], [-2.89, 0.0, 23.8], [-5.78, 2.95, 23.8], [-5.13, 0.69, 24.51], [-3.53, 3.64, 24.5], [-2.24, 0.75, 26.8], [-0.66, 3.69, 26.8], [-5.74, 0.04, 27.67], [-2.87, 2.99, 27.56], [-3.48, 5.24, 28.3], [-5.09, 2.3, 28.3], [-12.19, 5.23, 7.67], [-13.8, 2.28, 7.66], [-14.41, 0.04, 8.45], [-0.02, 2.99, 8.45], [-16.69, 0.72, 9.11], [-15.08, 3.67, 9.11], [-13.8, 0.69, 11.48], [-12.2, 3.64, 11.48], [0.0, 0.0, 12.18], [-14.44, 2.95, 12.18], [-15.09, 5.2, 12.9], [-16.68, 2.25, 12.9], [-12.2, 5.2, 15.33], [-13.8, 2.25, 15.33], [-14.44, 0.0, 16.05], [0.0, 2.95, 16.05], [-16.68, 0.7, 16.77], [-15.09, 3.65, 16.77], [-13.8, 0.7, 19.2], [-12.2, 3.65, 19.2], [0.0, 0.0, 19.93], [-14.44, 2.95, 19.93], [-15.09, 5.2, 20.65], [-16.68, 2.25, 20.65], [-12.2, 5.2, 23.08], [-13.8, 2.25, 23.08], [-14.44, 0.0, 23.8], [0.0, 2.95, 23.8], [-16.68, 0.7, 24.5], [-15.09, 3.64, 24.51], [-13.78, 0.76, 26.89], [-12.24, 3.7, 26.94], [-0.02, 0.03, 27.53], [-14.47, 2.98, 27.67], [-15.14, 5.25, 28.27], [-16.73, 2.27, 28.27], [-2.17, 2.1, 42.74], [-2.18, 0.12, 39.9], [-3.92, 1.08, 36.91], [-2.21, 2.03, 34.04], [-2.2, 5.89, 31.1], [-5.64, 2.1, 42.74], [-5.65, 0.12, 39.9], [-7.38, 1.08, 36.91], [-5.71, 1.98, 33.86], [-5.78, 5.77, 30.88], [-3.9, 5.05, 42.74], [-3.92, 3.07, 39.9], [-5.65, 4.03, 36.91], [-3.94, 4.99, 33.95], [-3.92, 2.89, 31.17], [-9.1, 2.1, 42.74], [-9.12, 0.12, 39.9], [-10.85, 1.08, 36.91], [-9.1, 2.02, 34.05], [-9.13, 0.01, 31.26], [-7.37, 5.05, 42.74], [-7.38, 3.07, 39.9], [-9.12, 4.03, 36.91], [-7.36, 4.92, 33.97], [-7.52, 2.88, 30.72], [-12.57, 2.1, 42.74], [-12.58, 0.12, 39.9], [-14.32, 1.08, 36.91], [-12.64, 1.97, 33.96], [-12.51, 5.83, 30.73], [-10.84, 5.05, 42.74], [-10.85, 3.07, 39.9], [-12.58, 4.03, 36.91], [-10.89, 4.97, 34.06], [-10.9, 2.96, 31.27], [-16.03, 2.1, 42.74], [-16.05, 0.12, 39.9], [-0.45, 1.08, 36.91], [-16.05, 2.03, 33.98], [-16.04, 5.86, 31.21], [-14.3, 5.05, 42.74], [-14.32, 3.07, 39.9], [-16.05, 4.03, 36.91], [-14.29, 4.92, 33.89], [-14.24, 2.84, 30.81], [-0.44, 5.05, 42.74], [-0.45, 3.07, 39.9], [-2.18, 4.03, 36.91], [-0.46, 4.99, 34.05], [-0.44, 2.96, 31.13]], "relaxed_positions_A": [[-6.41, 5.23, 7.67], [-8.03, 2.28, 7.66], [-8.64, 0.04, 8.45], [-11.58, 2.99, 8.45], [-10.91, 0.72, 9.11], [-9.3, 3.67, 9.11], [-8.02, 0.69, 11.48], [-6.42, 3.64, 11.48], [-11.55, 0.0, 12.18], [-8.67, 2.95, 12.18], [-9.31, 5.2, 12.9], [-10.91, 2.25, 12.9], [-6.42, 5.2, 15.33], [-8.02, 2.25, 15.33], [-8.67, 0.0, 16.05], [-11.55, 2.95, 16.05], [-10.91, 0.7, 16.77], [-9.31, 3.65, 16.77], [-8.02, 0.7, 19.2], [-6.42, 3.65, 19.2], [-11.55, 0.0, 19.93], [-8.67, 2.95, 19.93], [-9.31, 5.2, 20.65], [-10.91, 2.25, 20.65], [-6.42, 5.2, 23.08], [-8.02, 2.25, 23.08], [-8.67, 0.0, 23.8], [-11.55, 2.95, 23.8], [-10.9, 0.7, 24.52], [-9.31, 3.65, 24.52], [-7.94, 0.77, 26.89], [-6.42, 3.74, 26.83], [-11.58, 0.03, 27.66], [-8.61, 2.99, 27.66], [-9.3, 5.25, 28.32], [-10.88, 2.3, 28.31], [-0.63, 5.23, 7.67], [-2.25, 2.28, 7.66], [-2.86, 0.04, 8.45], [-5.8, 2.99, 8.45], [-5.13, 0.72, 9.11], [-3.52, 3.67, 9.11], [-2.25, 0.69, 11.48], [-0.64, 3.64, 11.48], [-5.78, 0.0, 12.18], [-2.89, 2.95, 12.18], [-3.53, 5.2, 12.9], [-5.13, 2.25, 12.9], [-0.65, 5.2, 15.33], [-2.24, 2.25, 15.33], [-2.89, 0.0, 16.05], [-5.78, 2.95, 16.05], [-5.13, 0.7, 16.77], [-3.53, 3.65, 16.77], [-2.24, 0.7, 19.2], [-0.65, 3.65, 19.2], [-5.78, 0.0, 19.93], [-2.89, 2.95, 19.93], [-3.53, 5.2, 20.65], [-5.13, 2.25, 20.65], [-0.65, 5.2, 23.08], [-2.24, 2.25, 23.08], [-2.89, 0.0, 23.8], [-5.78, 2.95, 23.8], [-5.13, 0.7, 24.52], [-3.54, 3.65, 24.51], [-2.25, 0.75, 26.79], [-0.65, 3.7, 26.79], [-5.73, 0.03, 27.7], [-2.87, 2.99, 27.55], [-3.46, 5.23, 28.34], [-5.08, 2.3, 28.31], [-12.19, 5.23, 7.67], [-13.8, 2.28, 7.66], [-14.41, 0.04, 8.45], [-0.02, 2.99, 8.45], [-16.69, 0.72, 9.11], [-15.08, 3.67, 9.11], [-13.8, 0.69, 11.48], [-12.2, 3.64, 11.48], [0.0, 0.0, 12.18], [-14.44, 2.95, 12.18], [-15.09, 5.2, 12.9], [-16.68, 2.25, 12.9], [-12.2, 5.2, 15.33], [-13.8, 2.25, 15.33], [-14.44, 0.0, 16.05], [0.0, 2.95, 16.05], [-16.68, 0.7, 16.77], [-15.09, 3.65, 16.77], [-13.8, 0.7, 19.2], [-12.2, 3.65, 19.2], [0.0, 0.0, 19.93], [-14.44, 2.95, 19.93], [-15.09, 5.2, 20.65], [-16.68, 2.25, 20.65], [-12.2, 5.2, 23.08], [-13.8, 2.25, 23.08], [-14.44, 0.0, 23.8], [0.0, 2.95, 23.8], [-16.68, 0.7, 24.51], [-15.09, 3.65, 24.52], [-13.77, 0.79, 26.83], [-12.26, 3.72, 26.89], [-0.02, 0.04, 27.52], [-14.46, 2.98, 27.69], [-15.13, 5.26, 28.29], [-16.74, 2.28, 28.32], [-2.19, 2.17, 42.61], [-2.2, 0.19, 39.78], [-3.93, 1.15, 36.79], [-2.22, 2.0, 34.0], [-2.19, 5.84, 31.18], [-5.65, 2.17, 42.61], [-5.67, 0.19, 39.78], [-7.4, 1.15, 36.79], [-5.71, 1.98, 33.8], [-5.78, 5.78, 30.89], [-3.92, 5.12, 42.61], [-3.93, 3.14, 39.78], [-5.67, 4.1, 36.79], [-3.96, 4.97, 33.91], [-3.95, 2.87, 31.16], [-9.12, 2.17, 42.61], [-9.13, 0.19, 39.78], [-10.87, 1.15, 36.79], [-9.09, 2.02, 34.02], [-9.14, -0.05, 31.3], [-7.39, 5.12, 42.61], [-7.4, 3.14, 39.78], [-9.13, 4.1, 36.79], [-7.35, 4.91, 33.94], [-7.55, 2.85, 30.61], [-12.58, 2.17, 42.61], [-12.6, 0.19, 39.78], [-14.33, 1.15, 36.79], [-12.65, 1.95, 33.93], [-12.5, 5.8, 30.61], [-10.85, 5.12, 42.61], [-10.87, 3.14, 39.78], [-12.6, 4.1, 36.79], [-10.91, 4.97, 34.02], [-10.9, 2.9, 31.3], [-16.05, 2.17, 42.61], [-16.06, 0.19, 39.78], [-0.47, 1.15, 36.79], [-16.04, 2.02, 33.94], [-16.02, 5.83, 31.19], [-14.32, 5.12, 42.61], [-14.33, 3.14, 39.78], [-16.06, 4.1, 36.79], [-14.29, 4.92, 33.83], [-14.25, 2.84, 30.81], [-0.45, 5.12, 42.61], [-0.47, 3.14, 39.78], [-2.2, 4.1, 36.79], [-0.46, 4.96, 34.01], [-0.47, 2.9, 31.21]], "largest_force_eV_per_A": 0.044}, "notes_on_the_results": {"warnings": ["The Fermi level has reached r²SCAN's own valence band, whose carriers hold it back, so the barriers are less sure. The edges are read just behind the relaxed atoms.", "The comparison with measurements had no search of the whole zone, and took every spin–orbit shift from r²SCAN, so it doesn't test how the edges of PdSe₂ are found here."]}, "run_times": ["structure search with the learned potential PET-MAD and D3 (158 atoms): 181 s on 16 vCPUs (AMD EPYC).", "r²SCAN+rVV10 potentials and edges of a bulk crystal in our DFT code (12 atoms): 7 s on 16 vCPUs (AMD EPYC).", "HSE06 band edges of a bulk crystal in our DFT code (12 atoms): 19 s on 16 vCPUs (AMD EPYC).", "r²SCAN+rVV10 relaxation of a slab in our DFT code, 3 runs (50 to 158 atoms): 162 to 1,629 s each on 16 vCPUs (AMD EPYC, Intel Xeon).", "r²SCAN+rVV10 single point of a slab in our DFT code (158 atoms): 210 s on 60 vCPUs (Intel Xeon).", "r²SCAN+rVV10 single point of a slab in our DFT code, 2 runs (50 to 108 atoms): 51 to 323 s each on 16 vCPUs (AMD EPYC, Intel Xeon).", "HSE06 band edges of PdSe₂, at listed points and over the zone, in our DFT code (12 atoms): 21 s on 16 vCPUs (AMD EPYC).", "HSE06 band edges of PdSe₂ over the zone, without and with spin–orbit coupling, each started from r²SCAN, in our DFT code (12 atoms): 339 s on 16 vCPUs (Intel Xeon)."]}